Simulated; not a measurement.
{"step": "CH3C(C)CH* → CH3C(C)C* + H*", "face": "Rh(111)", "method": "r²SCAN+rVV10 single points in two plane-wave PAW programs, our DFT code and VASP 6.6.1 (at 600 eV, mostly on its GW or hard potentials, with real-space projectors and from a rough start in RPBE), on a saddle and the minima on its two sides, as rev-vdW-DF2 made them from a learned potential's path. They share the slab of 64 atoms, the k-mesh and the smearing. Both values are without spin, so that they can be compared. rev-vdW-DF2 found no moment at the saddle, though r²SCAN may have a lower, magnetic state. The minima needn't be the lowest states of the reactants and products, and a star marks what is adsorbed. This tests the programs, and says nothing of the functional's own error.", "bonded": {"before": "C to 3 Rh; C to 1 Rh; C to 2 Rh", "top": "C to 3 Rh (×2); C to 1 Rh; H to 1 Rh", "after": "C to 3 Rh (×2); C to 1 Rh; H to 3 Rh"}, "top_above_the_minimum_before_it_eV": {"our DFT code": 0.719, "VASP": 0.715, "difference": "0.004 eV, 0.6% of their mean size"}, "top_above_the_minimum_after_it_eV": {"our DFT code": 0.611, "VASP": 0.611, "difference": "0.000 eV, 0.0% of their mean size"}, "run_times": ["r²SCAN+rVV10 single point on a slab in our DFT code, with a search for lower electronic states, 3 runs (72 atoms): 215 to 243 s each on 16 vCPUs (AMD EPYC)."]}